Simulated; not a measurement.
{"material": "F-43m AlAs(100) on I-42d CaGeN₂(001)", "family": "junctions of semiconductors and insulators", "design": {"substrate": "CaGeN2", "film": "AlAs", "fit": 1}, "method": "One abrupt interface between two stoichiometric slabs in vacuum, at 0 K, with the film strained to the substrate. Indices are on the axes of each space group's standard setting. Each crystal was relaxed beforehand in r²SCAN+rVV10 in VASP. The learned potential PET-MAD ranked its faces and endings, and with D3 chose the arrangement, and but for magnetic metals and some other magnets set the film's thinning and inner displacements and each slab's far face, which DFT holds as they are. r²SCAN+rVV10 in our DFT code (PAW, 480 eV, dipole correction) relaxed up to 6 Å on each side of the interface, and the same atoms of each slab alone, for up to three pairs of endings. The values are those of the pair with the highest work of separation less the cost of its two cuts, which is the potential's less what the bare slabs gain in DFT. Band edges are those of the unstrained bulk crystals in HSE06, plus any spin–orbit shift from r²SCAN in VASP, lined up by the atoms' potentials in each slab's middle, and followed to the interface along any field there.", "check_against_measurements": {"summary": "The valence offsets were compared with published measurements on 103 pairs, whatever face was measured, and the conduction offsets on 40, many of them derived from measured gaps. They were 0.91 and 0.93 eV off (root mean square). Half of the valence offsets were within 0.38 eV, but 19 missed by over 1 eV, and the worst by 3.9 eV. Sorted afterwards, those with a face that is said to be made neutral by a partly filled plane, or with a warning of a field, did no better than predicting no change, and those with a gap of over 6 eV were about 1.2 eV off. The work and the dipole are unchecked. About a fifth of the library was added after this comparison: most of its magnets, ordered alloys and semimetals, every crystal of over 24 atoms, and those with Pr, Nd or a noble gas.", "properties": {"valence offset": {"bar": "missed, with a mean error in a change of 0.92 eV, against a bar of 0.35 and 1.76 for predicting no change", "least_change_taken_as_resolved": "0.95 eV"}, "conduction offset": {"bar": "missed, with a mean error in a change of 0.70 eV, against a bar of 0.35 and 1.42 for predicting no change", "least_change_taken_as_resolved": "0.95 eV"}}}, "known_limit": "Our DFT code often warns that a k-mesh, which is shifted off Γ, lacks the crystal's symmetry. For 107 bulk crystals with that warning, the HSE06 gaps were within 0.1 eV of VASP's. Its effect on the slabs is untested.", "warnings": ["Nothing tests how far the two crystals would react in time, or whether this interface could be grown. Other faces, endings or oxygen contents can give very different values."], "caution": "Some of these results are doubtful; see the notes after them.", "substrate": {"formula": "CaGeN2", "space_group": "I-42d", "lattice_lengths_A": [5.435, 5.435, 7.067], "face": "(001)", "cells_in_the_ending": 1, "outer_planes_before_relaxing": "N, CaGe at 0.9 Å, N₂ at 1.8 Å, CaGe at 2.7 Å (the cut goes through a plane of N₂, and leaves it partly filled, with N)", "on_the_relaxed_bare_face": "each element's outermost atom lies at a depth of 0.0 Å for N, 0.4 Å for Ca and 0.7 Å for Ge", "hse06_gap_eV": 4.01, "r2scan_rvv10_gap_without_spin_orbit_coupling_eV": 3.28, "spin_orbit_coupling_included": true, "bare_ionisation_energy_eV": 5.29, "bare_electron_affinity_eV": 1.28}, "film": {"formula": "AlAs", "space_group": "F-43m", "lattice_lengths_A": [5.667, 5.667, 5.667], "face": "(100)", "cells_in_the_ending": 2, "outer_planes_before_relaxing": "As, Al₂ at 1.4 Å, As₂ at 2.8 Å", "on_the_relaxed_bare_face": "each element's outermost atom lies at a depth of 0.0 Å for As and 1.8 Å for Al", "note": "The lattice lengths are the unstrained crystal's, and the bare levels the strained film's.", "hse06_gap_eV": 1.98, "r2scan_rvv10_gap_without_spin_orbit_coupling_eV": 1.76, "spin_orbit_coupling_included": true, "bare_ionisation_energy_eV": 6.59, "bare_electron_affinity_eV": 4.61}, "fit": "2 cells of AlAs(100) on 1 of CaGeN₂(001), with [001] along [010], in 29.5 Å² and 72 atoms; the film is strained by −4.1% and −4.1% in the plane and +3.9% along its normal", "values": {"valence_offset_eV": 1.34, "conduction_offset_eV": -0.69, "work_of_separation_J_per_m2": 3.49, "shortest_distance_across_A": 1.91, "interface_dipole_eV": 2.65, "alignment": "straddling (type I), with the lower conduction edge in AlAs and the higher valence edge in AlAs"}, "standard_errors": {}, "definitions": {"valence_offset_eV": "The film's valence edge less the substrate's.", "conduction_offset_eV": "The film's conduction edge less the substrate's.", "work_of_separation_J_per_m2": "The energy to part the interface into two relaxed slabs, with the film still strained.", "shortest_distance_across_A": "The shortest distance between an atom of the substrate and one of the film.", "interface_dipole_eV": "How far joining raises the film's levels against the substrate's, from where a common vacuum level puts them."}, "search": ["the learned potential PET-MAD, with D3's dispersion, relaxed 32 placings of 2 pairs of endings, and has a work of separation of 3.36 J/m² for this one", "CaGeN₂ ends, before relaxing and in one cell of its face, in N, CaGe at 0.9 Å, N₂ at 1.8 Å, CaGe at 2.7 Å (the cut goes through a plane of N₂, and leaves it partly filled, with N)", "AlAs(100) is made neutral by a partly filled outer plane, and ends, before relaxing and in 2 cells of its face, in As, Al₂ at 1.4 Å, As₂ at 2.8 Å"], "other_endings": ["in the same DFT with AlAs ending in Al, As₂ at 1.4 Å, Al₂ at 2.8 Å, which ranks 1.09 J/m² behind: valence offset +1.00 eV, conduction offset −1.03 eV, dipole +1.10 eV and work of separation 2.11 J/m², with a bare ionisation energy of 5.39 eV for AlAs and Al–N nearest across (its joined cell's furthest atom, of Al, moved 0.88 Å; less sure, for a rearranged bare slab)"], "bonding": "shortest distance across 1.91 Å (Al–N, the film's atom first); contacts within 1.17 times their covalent radii and 0.7 Å of both atoms' shortest: Al–N 6.8 per nm² at 1.91–1.94 Å, As–Ge 3.4 per nm² at 2.34 Å, As–Ca 3.4 per nm² at 2.71 Å", "structure": {"cell_A": [[5.435, 0.0, 0.0], [0.0, 5.435, 0.0], [0.0, 0.0, 53.76]], "symbols": "N Ca Ge N N Ca Ge N N Ca Ge N N Ca Ge N N Ca Ge N N Ca Ge N N Ca Ge N N Ca Ge N N Ca Ge N N Ca Ge N N Ca Ge N As Al Al As As Al Al As As Al Al As As Al Al As As Al Al As As Al Al As As Al Al As", "substrate_atoms": 44, "positions_from_the_learned_potential_A": [[0.78, 1.96, 6.89], [2.79, 2.73, 7.27], [0.26, 0.45, 7.56], [4.09, 0.88, 8.36], [1.36, 4.58, 8.27], [0.1, 2.78, 9.21], [2.73, 5.41, 9.23], [3.63, 4.01, 10.05], [1.81, 1.28, 10.19], [5.41, 0.0, 11.01], [2.73, 2.69, 11.0], [1.35, 3.63, 11.85], [4.07, 1.78, 11.93], [2.72, 5.44, 12.77], [0.0, 2.72, 12.77], [0.93, 1.36, 13.65], [4.51, 4.08, 13.65], [2.72, 2.72, 14.54], [0.0, 5.44, 14.54], [4.08, 0.93, 15.42], [1.36, 4.51, 15.42], [0.0, 2.72, 16.3], [2.72, 5.44, 16.3], [3.65, 4.08, 17.19], [1.79, 1.36, 17.19], [0.0, 5.44, 18.07], [2.72, 2.72, 18.07], [1.36, 3.65, 18.95], [4.08, 1.79, 18.95], [2.72, 5.44, 19.84], [0.0, 2.72, 19.84], [0.93, 1.39, 20.75], [4.52, 4.08, 20.75], [2.8, 2.66, 21.69], [0.03, 0.01, 21.6], [4.18, 0.86, 22.66], [1.46, 4.52, 22.35], [0.11, 2.82, 23.23], [2.71, 5.35, 23.41], [3.67, 3.9, 24.2], [1.81, 1.38, 24.17], [5.17, 0.27, 24.95], [2.75, 2.6, 25.24], [3.79, 1.54, 26.46], [3.8, 4.09, 46.87], [4.86, 3.1, 45.05], [2.81, 5.15, 45.05], [3.84, 1.4, 43.65], [1.12, 4.12, 43.65], [5.21, 0.06, 42.17], [2.47, 2.75, 42.18], [3.84, 4.12, 40.7], [1.12, 1.4, 40.7], [5.2, 2.76, 39.23], [2.48, 0.04, 39.23], [3.84, 1.4, 37.76], [1.12, 4.12, 37.76], [5.2, 0.04, 36.29], [2.48, 2.76, 36.29], [3.84, 4.12, 34.82], [1.12, 1.4, 34.82], [5.2, 2.76, 33.35], [2.48, 0.04, 33.35], [3.83, 1.42, 31.85], [1.14, 4.1, 31.92], [5.23, 0.01, 30.46], [2.44, 2.79, 30.37], [3.84, 4.18, 28.96], [1.1, 1.35, 28.96], [4.97, 2.57, 27.56], [2.68, 0.28, 27.44], [1.2, 3.93, 26.37]], "relaxed_positions_A": [[0.78, 1.96, 6.89], [2.79, 2.73, 7.27], [0.26, 0.45, 7.56], [4.09, 0.88, 8.36], [1.36, 4.58, 8.27], [0.1, 2.78, 9.21], [2.73, 5.41, 9.23], [3.63, 4.01, 10.05], [1.81, 1.28, 10.19], [5.41, 0.0, 11.01], [2.73, 2.69, 11.0], [1.35, 3.63, 11.85], [4.07, 1.78, 11.93], [2.72, 5.44, 12.77], [0.0, 2.72, 12.77], [0.93, 1.36, 13.65], [4.51, 4.08, 13.65], [2.72, 2.72, 14.54], [0.0, 5.44, 14.54], [4.08, 0.93, 15.42], [1.36, 4.51, 15.42], [0.0, 2.72, 16.3], [2.72, 5.44, 16.3], [3.65, 4.08, 17.19], [1.79, 1.36, 17.19], [0.0, 5.44, 18.07], [2.72, 2.72, 18.07], [1.36, 3.65, 18.95], [4.08, 1.79, 18.95], [2.72, 5.44, 19.84], [0.0, 2.72, 19.84], [0.93, 1.39, 20.74], [4.52, 4.08, 20.74], [2.8, 2.66, 21.71], [0.04, 0.01, 21.6], [4.18, 0.86, 22.65], [1.47, 4.51, 22.33], [0.11, 2.82, 23.23], [2.71, 5.35, 23.4], [3.67, 3.89, 24.18], [1.81, 1.37, 24.16], [5.17, 0.27, 24.95], [2.75, 2.6, 25.23], [3.79, 1.54, 26.46], [3.8, 4.09, 46.89], [4.86, 3.1, 45.06], [2.8, 5.15, 45.07], [3.83, 1.4, 43.67], [1.11, 4.12, 43.67], [5.21, 0.06, 42.19], [2.46, 2.75, 42.19], [3.83, 4.12, 40.72], [1.12, 1.4, 40.72], [5.19, 2.76, 39.25], [2.48, 0.05, 39.25], [3.83, 1.4, 37.78], [1.12, 4.12, 37.78], [5.19, 0.05, 36.3], [2.48, 2.76, 36.3], [3.83, 4.12, 34.83], [1.12, 1.4, 34.83], [5.19, 2.76, 33.36], [2.48, 0.05, 33.36], [3.82, 1.42, 31.85], [1.13, 4.1, 31.93], [5.23, 0.01, 30.47], [2.44, 2.8, 30.38], [3.84, 4.19, 28.95], [1.09, 1.36, 28.95], [4.96, 2.57, 27.56], [2.68, 0.29, 27.45], [1.21, 3.93, 26.38]], "largest_force_eV_per_A": 0.047}, "notes_on_the_results": {"warnings": ["CaGeN₂'s bare levels, and so the dipole, are those of its partly filled plane, and may be far from a real surface's. So may the line-up, where the crystals hardly bond.", "Alone, the slab of AlAs has states deep in its gap, as a face that isn't fully reconstructed does. Its bare levels, the dipole and the work may therefore be far from a real surface's, and so may the line-up where the crystals hardly bond."]}, "run_times": ["structure search with the learned potential PET-MAD and D3 (72 atoms): 198 s on 16 vCPUs (AMD EPYC).", "r²SCAN+rVV10 potentials and edges of a bulk crystal in our DFT code, 2 runs (2 to 8 atoms): 4 to 5 s each on 16 vCPUs (AMD EPYC).", "HSE06 band edges of a bulk crystal in our DFT code, 2 runs (2 to 8 atoms): 6 to 9 s each on 16 vCPUs (AMD EPYC, Intel Xeon).", "r²SCAN+rVV10 relaxation of a slab in our DFT code, 5 runs (28 to 72 atoms): 31 to 151 s each on 16 vCPUs (AMD EPYC, Intel Xeon).", "r²SCAN+rVV10 single point of a slab in our DFT code, 5 runs (28 to 72 atoms): 11 to 63 s each on 16 vCPUs (AMD EPYC, Intel Xeon)."]}